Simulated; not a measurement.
{"capacitor": "A film of wurtzite Al₀.₆₇Sc₀.₃₃N (0001), 8 cation planes thick, at the polar bulk's lattice, between N-ended ZrN(111) electrodes", "model": "It's a periodic stack at 0 K, which starts as one domain with abrupt, coherent interfaces, though the search may move their outermost anions. One slab of the electrode joins the film's top to the next image's bottom, which shorts the capacitor. The cell's area is 27.6 Å², each plane has 3 of the film's cations, and the electrodes are strained onto it. The alloy is one ordered arrangement, with the same composition in every layer, and its rarer cations in zigzag chains of neighbours across the film, so its gap can differ from a random alloy's. Unless a change is named, the film starts stoichiometric, in whole bilayers. Polarisation is counted from the flat, layered form's, so it points to the metal-polar face.", "method": "Plane-wave PAW DFT in VASP 6.6.1 at 520 eV, with 6 irreducible k-points, Gaussian smearing of 0.15 eV and no spin. For each face the learned potential PET-MAD proposed structures, from a basin-hopping search of the registry and the outermost atoms' places, at one orientation of the electrode. The whole stack's atoms and its third cell vector were then relaxed in r²SCAN+rVV10, with PET-MAD proposing the steps. Every other method is a single point on that structure. A barrier is the distance from the Fermi level to the film's band edge, extrapolated to its outermost cations along the straight line of the electrostatic potential at its middle's atoms, whose slope is the field. In a polar (001) fluorite that line is fitted with a tail from each face, which falls to 31% a plane, so its field is the one that the middle would have without the faces' distortions. r²SCAN+rVV10's edges are those of a crystal that repeats the film's middle, on a Γ-centred mesh and without spin–orbit coupling. Each other method's edges are those, moved by its difference from r²SCAN+rVV10 in the bulk. r²SCAN+rVV10, PBEsol, LDA and RPBE, whose gaps are too small, are each self-consistent in the whole stack, as is TASK, whose gap is wider. The values with HSE06's edges keep r²SCAN+rVV10's potential and Fermi level in the stack. Here HSE06 is also self-consistent in the whole stack, electrode included, on a coarser mesh of 2 irreducible k-points. Its difference from r²SCAN+rVV10 on that mesh is added to r²SCAN+rVV10's values on the usual one. A hybrid isn't reliable in metals, so neither HSE06 value is a reference for the other. As a second code, Quantum ESPRESSO 7.5 repeats PBEsol on the same structure and k-points, with PseudoDojo's norm-conserving pseudopotentials at 84 Ry.", "known_errors": "These ideal interfaces miss our marks against measured ones, which are rough, oxidised and full of defects. Our 52 barriers with HSE06's edges are a mean of 0.6 eV (28%) off, counting three that we couldn't calculate as wholly wrong, and their changes between electrodes 0.47 eV (94%), with 71% of signs right. In GaN the Fermi level always came out too near the valence band, by up to 1.2 eV. In our own tests, HSE06 in the whole stack differed from its edges alone by a mean of 0.15 eV, and by up to 0.7 (25%). An electrode twice as thick moved two stacks' barriers by up to 0.07 eV (3%), and Quantum ESPRESSO matched VASP's PBEsol barriers to a mean of 0.01 eV (under 1%). Faces of nearly the same energy can have very different barriers, and the search can miss a lower one. Between HfO₂, Hf₀.₅Zr₀.₅O₂ and ZrO₂ on one electrode, beyond the usual shift between those films, 30% of the barriers differed by over 0.25 eV (14% of their mean), and the worst by 2.5 eV, which can reverse the change on switching. So such a difference may come from the face that was found, and not from the film or electrode.", "numerical_checks": "The relaxation took 9 DFT points, and left a largest force of 0.024 eV/Å. A single point with spin ended with no moment over 0.05 µB. A finer k-mesh moves PBEsol's barriers by up to 0.032 eV (1.1% of its gap), and the voltage across the film from -0.698 to -0.692 V (by 1%).", "the_film's_bulk": {"lattice": "stress-free", "atoms_in_its_cell": 12, "that_cell's_r²SCAN+rVV10_edges_A": [5.636, 5.657, 4.96], "angles_deg": [90.0, 90.0, 119.9], "gaps_eV": {"r²SCAN+rVV10": 3.28, "PBEsol": 2.8, "LDA": 2.75, "RPBE": 2.94, "TASK": 3.93, "HSE06": 4.2}, "the_polar_phase's_r²SCAN+rVV10_polarisation_across_the_film_uC_per_cm2": 106.3, "its_PBEsol_optical_permittivity": 5.7}, "the_electrodes": {"crystal": "rock-salt ZrN", "face": "N-ended ZrN(111)", "r²SCAN+rVV10_bulk_a_b_c_A": [4.577, 4.577, 4.577], "principal_strains_to_fit_the_film_percent": [1.0, 0.5], "atomic_planes": 11, "atoms_in_its_first_plane": {"N": 3}}, "outcome_polarised_upwards": "It stays polar, with 96% of the bulk's polarisation across its middle.", "barriers_at_the_bottom_and_top_eV": {"HSE06's edges on r²SCAN+rVV10's line-up": {"for_electrons": [2.38, 1.6], "for_holes": [1.66, 2.44]}, "r²SCAN+rVV10": {"for_electrons": [2.05, 1.26], "for_holes": [1.08, 1.87]}, "PBEsol": {"for_electrons": [1.76, 1.07], "for_holes": [0.88, 1.57]}, "LDA": {"for_electrons": [1.74, 1.04], "for_holes": [0.86, 1.56]}, "RPBE": {"for_electrons": [1.86, 1.14], "for_holes": [0.93, 1.64]}, "TASK": {"for_electrons": [2.45, 1.59], "for_holes": [1.32, 2.18]}, "HSE06 in the whole stack": {"for_electrons": [2.55, 1.67], "for_holes": [1.49, 2.37]}, "PBEsol in Quantum ESPRESSO": {"for_electrons": [1.77, 1.08], "for_holes": [0.88, 1.58]}}, "upward_field_in_the_film_MV_per_cm": {"r²SCAN+rVV10": -4.6, "PBEsol": -4.1, "LDA": -4.1, "RPBE": -4.2, "TASK": -5.0, "HSE06 in the whole stack": -5.1, "PBEsol in Quantum ESPRESSO": -4.0}, "barriers_on_the_coarser_mesh_eV": {"r²SCAN+rVV10": {"for_electrons": [2.1, 1.34], "for_holes": [1.03, 1.79]}, "HSE06": {"for_electrons": [2.6, 1.75], "for_holes": [1.44, 2.29]}}, "notes_on_the_results": {"doubts": ["In this stack, the bottom electrode's plane 2, counted from the film, rearranged, with atoms 0.7 Å (rms) from its crystal's sites."]}, "run_times": ["search for an interface's structure with the learned potential PET-MAD, 2 runs (57 atoms): 269 to 378 s each on 32 vCPUs (AMD EPYC, Intel Xeon).", "first relaxation of a capacitor with the learned potential PET-MAD (81 atoms): 14 s on 8 vCPUs (AMD EPYC).", "PBEsol single points of a capacitor, and of a crystal that repeats its film's middle, in Quantum ESPRESSO (81 atoms): 1,524 s on 32 vCPUs (AMD EPYC)."]}